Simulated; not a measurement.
{"formula": "Gd6H2C3O", "space_group": "C2/m", "property": "magnetic ground state among collinear orders", "method": {"name": "r²SCAN", "program": "dft", "known_error": "On compounds whose moments are Gd's in our tests, it told rightly whether a magnet has a net moment or is an antiferromagnet in 74 of 88, and gave a net moment to 14 of the 68 antiferromagnets. Its competing phases and elements may have used any of our builds. Put on one zero, their energies agreed within 0.13 meV per atom in nine of ten, but about one magnetic run in fifty ended in another state."}, "notes": ["The moments are spins alone, and a site's is that within a sphere whose radius is about 0.4 of its atom's shortest bond.", "A label such as Gd1 counts that element's sites, in the structure's order.", "The polarisation is averaged over about 0.1 eV.", "r²SCAN can choose the wrong magnetic order in a metal."], "caution": "Some of these results are doubtful; see the notes after them.", "values": {"magnetic_order": "ferromagnetic", "kind_of_order_is_decided_in_this_method": true, "net_moment_μB_per_formula_unit": 43.93, "magnetisation_T": 2.6, "site_moments_μB": {"Gd1": 7.04, "Gd2": 7.01, "Gd3": 6.97, "C1": -0.21, "C2": -0.22, "O": -0.05}, "spin_polarisation_at_fermi_level_percent": 64, "list_of_orders": [{"order": "parallel spins", "energy_meV_per_magnetic_atom": 0}, {"order": "spins opposed in none of the Gd1–Gd2 pairs at 3.38 Å, none of the Gd1–Gd3 pairs at 3.43 Å, all of the Gd3–Gd3 pairs at 3.55 Å, 1/3 at 3.63 Å, all of the Gd2–Gd2 pairs at 5.05 Å and all of the Gd3–Gd3 pairs at 5.14 Å", "energy_meV_per_magnetic_atom": 13.6}, {"order": "spins opposed in none of the Gd1–Gd2 pairs at 3.38 Å, all of the Gd1–Gd3 pairs at 3.43 Å, all of the Gd3–Gd3 pairs at 3.55 Å, 1/3 at 3.63 Å, all of the Gd2–Gd2 pairs at 5.05 Å and all of the Gd3–Gd3 pairs at 5.14 Å", "energy_meV_per_magnetic_atom": 21}]}, "structure": {"cell": {"a": 15.512, "b": 3.624, "c": 7.181, "beta": 102.21}, "sites": [["Gd", "4i", 0.1638, 0, 0.0959], ["Gd", "4i", 0.1665, 0, 0.5679], ["Gd", "4i", 0.4955, 0, 0.7511], ["H", "4i", 0.3366, 0, 0.1765], ["C", "2a", 0, 0, 0], ["C", "4i", 0.3341, 0, 0.6662], ["O", "2c", 0, 0, 0.5]], "relaxed_in": "r²SCAN", "starting_structure": "a guess, made by putting other elements into another crystal's structure, and relaxing or resizing it with learned potentials"}, "ground_state": {"method": "r²SCAN", "program": "dft", "energy_above_hull_meV_per_atom": 9}, "notes_on_the_results": {"notes": ["By their coarse meshes of k-points, the list's energies can be several meV off.", "The pairs that O bridges at over 140° are Gd–O–Gd at 5.05 Å (180°) and 5.14 Å (180°).", "This is the lowest state found from 35 collinear starts. The list's distances and energies, per Gd, are from rougher runs with fewer k-points, on the structure relaxed from parallel spins. With the two compared states relaxed and with the full k-points, the best other state of short period (spins opposed in none of the Gd1–Gd2 pairs at 3.38 Å, all of Gd1–Gd3 at 3.43 Å, none of Gd3–Gd3 at 3.55 Å, none at 3.63 Å, none of Gd2–Gd2 at 5.05 Å and none of Gd3–Gd3 at 5.14 Å) lies 27 meV per Gd higher. An order that turns over less often, as with two layers up and two down, or unevenly, as with one spin in four, lies closer to parallel spins, at +13.5 meV per Gd with the full k-points, but isn't counted as the best other state. At least one more order whose period is longer than the shortest in its direction lies closer too, and isn't counted either. The list leaves out further states, from +27 up.", "It isn't a half-metal: the minority spin has a gap of 0.84 eV, but the Fermi level lies 0.12 eV above it."]}}